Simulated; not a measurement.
{"formula": "Ti9In3C2", "space_group": "P-3m1", "property": "plasma frequency and Fermi velocity", "method": {"name": "r²SCAN", "program": "The DFT code and BoltzTraP2 26.3.1", "known_error": "In our tests on 28 metals, its plasma frequencies missed the measured ones by 13% in the median and were mostly too high, most of all in the magnets Fe and FeSn, at 1.7 and 2.6 times the measured."}, "notes": ["BoltzTraP2 interpolated the bands from 724 irreducible k-points. The sums over the Fermi surface are at 300 K, without spin–orbit coupling. The plasma frequency is Drude's, unscreened. All electrons are taken to have one mean free path λ, which isn't calculated. Correlations that make electrons heavier are left out.", "These are the figures of the magnetic order that is given, and can change much with that order.", "The remaining notes are on the crystal's structure and ground state.", "r²SCAN can give a metal moments that are too large, or that the real one lacks, and can choose the wrong order."], "caution": "The crystal's structure or ground state is in some doubt; see the notes after the results.", "structure": {"cell": {"a": 5.967, "c": 7.31}, "sites": [["Ti", "3e", 0.5, 0, 0], ["Ti", "6i", 0.1646, 0.8354, 0.3353], ["In", "1a", 0, 0, 0], ["In", "2d", "1/3", "2/3", 0.666], ["C", "2d", "1/3", "2/3", 0.1694]], "relaxed_in": "r²SCAN", "starting_structure": "a guess, made by putting other elements into another crystal's structure, and relaxing or resizing it with learned potentials"}, "values": {"plasma_frequency_eV": 1.73, "rms_fermi_velocity_1e5_m_per_s": 1.61, "resistivity_times_mean_free_path_1e-16_ohm_m2": 29.0, "lowest_plasma_frequency_eV": 1.66, "highest_plasma_frequency_eV": 1.87, "resistivity_times_mean_free_path_along_best_axis_1e-16_ohm_m2": 25.4, "resistivity_times_mean_free_path_along_worst_axis_1e-16_ohm_m2": 31.2, "spin_polarisation_of_current_percent": -48}, "ground_state": {"method": "r²SCAN", "program": "dft", "energy_above_hull_meV_per_atom": 19, "magnetic_order": "ferromagnetic", "kind_of_order_is_decided_in_this_method": false}, "notes_on_the_results": {"notes": ["The plasma frequency is 1.66 eV in the ab plane and 1.87 along c, with a root mean square of 1.73.", "The resistivity times λ is 31.2 × 10⁻¹⁶ Ω m² in the ab plane and 25.4 along c, with a harmonic mean of 29.0.", "The mean plasma frequency is 0.89 eV for the majority spin and 1.49 eV for the minority spin, which add in squares. In these sums the two spins have 0.34 and 0.38 states per eV and atom, with root-mean-square velocities of 1.20 and 1.90 × 10⁵ m/s. With one relaxation time, the current's spin polarisation is 48%, in favour of the minority spin.", "The remaining notes are on the crystal's structure and ground state.", "The magnetic order is undecided, since the lowest states are too close to rank with confidence."]}, "run_times": {"this_property": ["r²SCAN single point with band energies, 8 runs (14 atoms, 576 k-points, spin-polarised): from 31 s (bands at 55 k-points) to 60 s (bands at 320 k-points) on 16 vCPUs (AMD EPYC), summing to 6.3 min.", "BoltzTraP2, band interpolation and Boltzmann transport, 4 runs (14 atoms): from 5 s (14 bands, 55 irreducible k-points) to 8 s (15 bands, 724 irreducible k-points) on 4 vCPUs (Intel Xeon), summing to 23 s.", "Together these used 1.7 vCPU-hours."]}}